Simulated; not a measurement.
{"property": "nucleation of a metal on a surface: a small cluster, flat against heaped", "metal": "In", "atoms": 2, "substrate": "TiN(111), with a full layer of O in the places of the next N", "series": ["In clusters on TiN(111), with a full layer of O in the places of the next N, by the number of atoms", "Clusters of 2 atoms on TiN(111), with a full layer of O in the places of the next N, by the metal", "Clusters of 2 In atoms, by the substrate"], "slab": "The slab was cut from the bulk crystal, with 7 atomic layers, of which 4 are Ti. The lowest 3 are held at the bulk's places. A held layer of O covers its back. Its cell has 108 atoms. The full, ordered layer is an idealised ending.", "method": "Plane-wave PAW DFT, with a dipole correction, a 3×3 k-mesh and 0.15 eV of Gaussian smearing, from which the energies are extrapolated to none. r²SCAN+rVV10 (cutoff 570 eV) chose the structures. RPBE (510 eV) and PBEsol (510 eV) relaxed those again wherever they give a value, with no wider search. All are on r²SCAN+rVV10's lattice. In the DFT code each final energy had a search for lower electronic states with collinear spins, which doesn't try every magnetic order. There is no spin–orbit, zero-point or thermal term, and no vibrations were calculated. The free atom is in each method's lowest state, which needn't be the real atom's.", "search": "The learned potentials PET-MAD-S v1.6.0 and PET-OMat-S v1.0.0 (with D3) and a third one relaxed 350 random, grown and altered starts, and any that split or came within 4.3 Å of its periodic image was dropped. r²SCAN+rVV10 at 450 eV on a 2×2 k-mesh shifted off Γ began to relax 6 of their low structures, and went on with 4, of which 3 had the full settings. A potential also chose some of the relaxations' steps, but every structure here ends on DFT's own forces (at most 0.06 eV/Å, or 0.08 in the other relaxed methods).", "definitions": "A cluster is heaped if an atom sits on top of others, or stands over 1.2 Å above one and clearly further from the slab, so an upright one counts. Any other is called flat, and can be tilted, puckered or even three-dimensional. Either may be a saddle. One under which a bond of the slab has parted counts apart, as reacted. Reactions, alloying and defects weren't searched for. But for their difference, the energies are of the lower of flat and heaped, and a positive binding is a gain.", "known_errors": "This method missed our own marks against measurements. In r²SCAN+rVV10, dimers' binding on metals had a median error of 47% (0.09 eV; always guessing the measured median gives 34%), too strong in 6 of 14, with the right sign in 10 of 11 changes over 0.1 eV. Lone atoms' binding, nearly all on metals, had a median error of 26% (0.53 eV; always guessing the measured median gives 15%), too strong in 21 of 26, with the right sign in 48 of 62 changes over 0.1 eV. Whether the flat cluster of six is the lower gave the observed wetting in 50 of 59 pairs, and wrongly said 'wets' in 9 and 'does not wet' in 0, while guessing that metals alone are wetted gets 50. No nitride, silica or passivated face was among these. A search of twice the effort from another seed, on 25 random pairs of this sort, ended over 0.1 eV lower for 8 of 129 structures and as much higher for 1 (by at most 1.2 eV, or 11% of that one's binding against free atoms). It found 6 forms that the first hadn't, and missed 3. With a denser mesh (and a metal one layer thicker) or a wider sheet, the binding per atom of 12 clusters of four against free atoms moved by at most 0.09 eV (2%). Heaped less flat moved by at most 0.11 eV (10% of its mean size), but for one case whose new search missed the lowest heap, by 2.0 eV.", "energies_eV": {"binding per atom, against lone adatoms": {"r²SCAN+rVV10": -0.12, "PBEsol": -0.13}, "binding of the last atom, against a lone adatom": {"r²SCAN+rVV10": -0.24, "PBEsol": -0.25}, "binding per atom, against free atoms": {"r²SCAN+rVV10": 2.65, "PBEsol": 2.61}}, "agreement_on_the_sign": {"binding per atom, against lone adatoms": "all 2 methods agree"}, "changes_of_form": ["In RPBE the flat cluster fell apart."], "forms_not_found": {"heaped": "Of the heaped structures that r²SCAN+rVV10 followed, 1 fell apart."}, "structures_in_r²SCAN+rVV10": {"surface_cell_ang": [[10.35, 0.0], [-5.17, 8.96]], "flat": {"shape": "a line", "raised_atoms": 0, "distances_between_neighbours_ang": [3.83], "each_atom's_nearest_in_the_slab_ang": ["O 2.35, O 2.38", "O 2.38, O 2.44, O 2.58"], "heights_over_the_clean_slab's_highest_atom_but_H_ang": [1.95, 1.89], "largest_move_of_a_slab_atom_but_H_ang": 0.13, "bader_charge_e": 1.61, "atoms'_Hirshfeld_moments_muB": [0.0, 0.0], "moment_of_the_cell_muB": 0.0, "work_function_eV": 4.17, "binding_within_the_cluster_lifted_off_and_frozen_eV": 1.0, "binding_of_that_frozen_cluster_to_the_slab_eV": 4.29, "distance_to_its_periodic_image_ang": 7.1, "atoms_from_its_middle_ang": ["In -0.16 1.91 0.03", "In 0.16 -1.91 -0.03"], "nearest_slab_atoms_ang": ["O 1.02 2.70 -1.84", "O 1.03 -3.19 -1.84", "O -1.48 1.26 -1.84", "O -1.47 -1.75 -1.85", "O 1.02 -0.27 -1.83", "Ti -0.68 2.76 -2.98", "O -1.52 4.22 -1.89", "Ti -0.68 -3.26 -2.94", "Ti 1.93 -1.72 -2.92"]}}, "lone_adatom": {"binding_against_the_free_atom_eV": {"r²SCAN+rVV10": 2.77, "RPBE": 2.19, "PBEsol": 2.73}, "in_r²SCAN+rVV10": {"each_atom's_nearest_in_the_slab_ang": ["O 2.50, O 2.50, O 2.51"], "heights_over_the_clean_slab's_highest_atom_but_H_ang": [1.93], "largest_move_of_a_slab_atom_but_H_ang": 0.09, "bader_charge_e": 0.84, "atoms'_Hirshfeld_moments_muB": [0.0], "moment_of_the_cell_muB": 0.0, "work_function_eV": 4.7}}, "free_atom's_unpaired_electrons": {"r²SCAN+rVV10": 1.0, "RPBE": 1.0, "PBEsol": 1.0}, "clean_slab_in_r²SCAN+rVV10": {"work_function_eV": 5.64}, "run_times": ["relaxations with a learned potential, and not DFT, 5 runs (109 to 110 atoms): 1 to 14 s each on one shared H100.", "search for a cluster's structures on the learned potential PET-MAD-S v1.6.0, 2 runs (109 to 110 atoms): 116 to 455 s each on 8 vCPUs (AMD EPYC, Intel Xeon).", "search for a cluster's structures on the learned potential PET-OMat-S v1.0.0, 2 runs (109 to 110 atoms): 85 to 312 s each on 8 vCPUs (AMD EPYC, Intel Xeon).", "r²SCAN+rVV10 points of a first look at a cluster, in the DFT code, 5 runs (109 to 110 atoms): 73 to 237 s each on 8 vCPUs (AMD EPYC, AMD EPYC 9755, Intel Xeon).", "r²SCAN+rVV10 points of a first look at a cluster (first steps chosen on PET-MAD-S v1.6.0, corrected to them), in the DFT code, 4 runs (109 to 110 atoms): 65 to 226 s each on 8 vCPUs (AMD EPYC, AMD EPYC 9755, Intel Xeon).", "r²SCAN+rVV10 points of a first look at a cluster (first steps chosen on PET-OMat-S v1.0.0, corrected to them), in the DFT code, 4 runs (109 to 110 atoms): 57 to 220 s each on 8 vCPUs (AMD EPYC, Intel Xeon).", "r²SCAN+rVV10 points that relax a cluster, with the search for lower states (first steps chosen on PET-MAD-S v1.6.0, corrected to them), in the DFT code, 4 runs (109 to 110 atoms): 451 to 2,437 s each on 32 vCPUs (AMD EPYC, AMD EPYC 9755, Intel Xeon).", "r²SCAN+rVV10 points that relax a cluster, with the search for lower states, in the DFT code (110 atoms): 694 s on 32 vCPUs (Intel Xeon).", "RPBE points that relax a cluster, with the search for lower states, in the DFT code (110 atoms): 316 s on 32 vCPUs (AMD EPYC).", "PBEsol points that relax a cluster, with the search for lower states, in the DFT code (110 atoms): 595 s on 32 vCPUs (AMD EPYC).", "r²SCAN+rVV10 single points of a cluster lifted off its slab, with the search for lower states, in the DFT code (2 atoms): 115 s on 8 vCPUs (AMD EPYC).", "r²SCAN+rVV10 relaxation of a clean slab (108 atoms): 559 s on 16 vCPUs (AMD EPYC).", "test of whether clusters break a slab's bonds, on the learned potential PET-MAD-S v1.6.0 (112 atoms): 115 s on 4 vCPUs (Intel Xeon).", "test of whether clusters break a slab's bonds, on the learned potential PET-OMat-S v1.0.0 (112 atoms): 132 s on 4 vCPUs (Intel Xeon).", "drawing of a cluster's random starts, 8 runs (109 to 112 atoms): 2 to 4 s each on 4 vCPUs (AMD EPYC).", "r²SCAN+rVV10 points that relax a cluster (first steps chosen on PET-MAD-S v1.6.0, corrected to them), in the DFT code, 2 runs (109 atoms): 63 to 242 s each on 8 vCPUs (AMD EPYC, Intel Xeon).", "RPBE relaxation of a clean slab, 2 runs (108 atoms): 32 to 301 s each on 16 vCPUs (AMD EPYC).", "RPBE points that relax a cluster, with the search for lower states (first steps chosen on PET-MAD-S v1.6.0, corrected to them), in the DFT code (109 atoms): 511 s on 32 vCPUs (AMD EPYC 9755).", "PBEsol relaxation of a clean slab, 2 runs (108 atoms): 33 to 298 s each on 16 vCPUs (AMD EPYC).", "PBEsol points that relax a cluster, with the search for lower states (first steps chosen on PET-MAD-S v1.6.0, corrected to them), in the DFT code (109 atoms): 359 s on 32 vCPUs (AMD EPYC 9755).", "r²SCAN+rVV10 single point of a clean slab, with the search for lower states, in the DFT code (108 atoms): 525 s on 16 vCPUs (AMD EPYC).", "r²SCAN+rVV10 states of a free atom in the DFT code (1 atoms): 224 s on 8 vCPUs (AMD EPYC).", "RPBE single point of a clean slab, with the search for lower states, in the DFT code (108 atoms): 273 s on 16 vCPUs (AMD EPYC).", "RPBE states of a free atom in the DFT code (1 atoms): 85 s on 8 vCPUs (Intel Xeon).", "PBEsol single point of a clean slab, with the search for lower states, in the DFT code (108 atoms): 321 s on 16 vCPUs (AMD EPYC).", "PBEsol states of a free atom in the DFT code (1 atoms): 118 s on 8 vCPUs (AMD EPYC)."]}